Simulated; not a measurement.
{"formula": "Ba2Al2O5", "space_group": "Imma", "property": "Raman spectrum", "method": {"name": "harmonic modes at Γ, from force constants, Born charges and Raman tensors by perturbation theory in r²SCAN, with Placzek's formula for a powder's areas at 532 nm and 300 K, off resonance", "program": "The DFT code, with our own scripts for the modes, their symmetries and their areas", "known_error": "In our tests on 40 insulators, half of 110 measured Raman lines were met within 1.4%, and nine in ten within 7%; none of those crystals had an imaginary mode at Γ."}, "notes": ["Strongest means of largest area. Widths aren't calculated, and a narrow line may stand taller.", "A mode whose frequency is imaginary or zero has no Raman strength.", "Only a few kinds of bond are examined in naming a mode's motion, so it may also stretch others.", "A negative frequency is an imaginary one.", "Wavevectors q are in the reciprocal axes of the conventional cell. After ≡ comes the shortest equivalent one.", "The remaining notes are on the crystal's structure and ground state.", "The gap in r²SCAN is typically 20 to 30% too narrow, by our tests."], "caution": "Some of these results are doubtful; see the notes after them.", "values": {"lines_allowed_by_symmetry": 21, "strongest_line_cm-1": null, "strongest_line_percent_of_area": null, "strongest_line_efficiency_1e-9_per_cm_per_sr": null, "total_efficiency_1e-9_per_cm_per_sr": null, "lines": [{"frequency_cm-1": -87, "symmetry": "B1g", "area_percent_of_strongest": null, "kinetic_energy_and_motion": "O 100%; stretches Al–O"}, {"frequency_cm-1": 79, "symmetry": "B3g", "area_percent_of_strongest": null, "kinetic_energy_and_motion": "Ba 49%, O 44%"}, {"frequency_cm-1": 108, "symmetry": "B1g", "area_percent_of_strongest": null, "kinetic_energy_and_motion": "Ba 100%"}, {"frequency_cm-1": 130, "symmetry": "B2g", "area_percent_of_strongest": null, "kinetic_energy_and_motion": "Ba 99%"}, {"frequency_cm-1": 136, "symmetry": "Ag", "area_percent_of_strongest": null, "kinetic_energy_and_motion": "Ba 99%"}, {"frequency_cm-1": 138, "symmetry": "B3g", "area_percent_of_strongest": null, "kinetic_energy_and_motion": "Ba 52%, O 40%"}, {"frequency_cm-1": 146, "symmetry": "B3g", "area_percent_of_strongest": null, "kinetic_energy_and_motion": "Ba 98%"}, {"frequency_cm-1": 172, "symmetry": "Ag", "area_percent_of_strongest": null, "kinetic_energy_and_motion": "Ba 97%"}, {"frequency_cm-1": 283, "symmetry": "B2g", "area_percent_of_strongest": null, "kinetic_energy_and_motion": "O 96%"}, {"frequency_cm-1": 295, "symmetry": "B1g", "area_percent_of_strongest": null, "kinetic_energy_and_motion": "O 100%"}, {"frequency_cm-1": 300, "symmetry": "Ag", "area_percent_of_strongest": null, "kinetic_energy_and_motion": "O 91%"}, {"frequency_cm-1": 314, "symmetry": "B1g", "area_percent_of_strongest": null, "kinetic_energy_and_motion": "O 100%"}, {"frequency_cm-1": 383, "symmetry": "B3g", "area_percent_of_strongest": null, "kinetic_energy_and_motion": "O 65%, Al 35%"}, {"frequency_cm-1": 385, "symmetry": "Ag", "area_percent_of_strongest": null, "kinetic_energy_and_motion": "O 99%"}, {"frequency_cm-1": 396, "symmetry": "B2g", "area_percent_of_strongest": null, "kinetic_energy_and_motion": "O 98%"}, {"frequency_cm-1": 487, "symmetry": "Ag", "area_percent_of_strongest": null, "kinetic_energy_and_motion": "Al 71%, O 28%"}, {"frequency_cm-1": 488, "symmetry": "B3g", "area_percent_of_strongest": null, "kinetic_energy_and_motion": "O 98%"}, {"frequency_cm-1": 496, "symmetry": "B3g", "area_percent_of_strongest": null, "kinetic_energy_and_motion": "O 93%; stretches Al–O"}, {"frequency_cm-1": 591, "symmetry": "B2g", "area_percent_of_strongest": null, "kinetic_energy_and_motion": "Al 94%"}, {"frequency_cm-1": 700, "symmetry": "Ag", "area_percent_of_strongest": null, "kinetic_energy_and_motion": "O 79%, Al 21%; stretches Al–O"}, {"frequency_cm-1": 752, "symmetry": "B3g", "area_percent_of_strongest": null, "kinetic_energy_and_motion": "O 58%, Al 42%; stretches Al–O"}], "optical_modes_by_where_symmetry_allows_them": {"Raman": "6Ag + 4B1g + 4B2g + 7B3g", "infrared": "10B1u + 8B2u + 7B3u", "neither Raman nor infrared": "5Au"}, "mean_electronic_permittivity": 3.71}, "structure": {"cell": {"a": 5.687, "b": 14.811, "c": 5.812}, "sites": [["Ba", "8h", 0, 0.1184, 0.5072], ["Al", "4a", 0, 0, 0], ["Al", "4e", 0, 0.25, 0.0748], ["O", "4c", 0.25, 0.25, 0.25], ["O", "8g", 0.25, 0.0063, 0.25], ["O", "8h", 0, 0.1399, 0.9576]], "relaxed_in": "r²SCAN", "starting_structure": "a guess, made by putting other elements into a known structure and scaling its cell"}, "ground_state": {"method": "r²SCAN", "program": "dft", "energy_above_hull_meV_per_atom": 141, "magnetic_order": "none"}, "notes_on_the_results": {"notes": ["By the unsettled areas, the line of largest area above 50 cm⁻¹, at 487 cm⁻¹ and of symmetry Ag, has an efficiency of 108 × 10⁻⁹ per cm and steradian, and 39% of the area of all the lines above 50 cm⁻¹. Together, they have 274 × 10⁻⁹ per cm and steradian.", "No strongest line or area counts as a value, since the structure is unstable as calculated.", "In the vibration at 487 cm⁻¹, with the largest move of an atom taken as 0.1 Å, the first-order changes of length include −0.06 to +0.06 Å for Al–O (1.75 to 2.09 Å long, and changing most at 1.75).", "For the three strongest lines by the unsettled areas, the sites with at least 15% of the kinetic energy are: Al2 (71%) and O3 (27%) in the Ag line at 487 cm⁻¹; O3 (78%) and Al2 (21%) in the Ag line at 700 cm⁻¹; Ba (97%) in the Ag line at 172 cm⁻¹. An element's sites are numbered in the structure's order.", "An imaginary frequency means that in r²SCAN the crystal would distort along that vibration. Moving the atoms along the vibration at 87i cm⁻¹ would lower the space group to C2/c.", "Its harmonic spectrum, by frozen waves, has a mode of 87i cm⁻¹ at the zone-boundary point q = (0, 0, 1) ≡ (0, 1, 0), so the crystal may distort at 0 K, and all of this is for the undistorted structure.", "The remaining notes are on the crystal's structure and ground state.", "The crystal's relaxation began in space group Ima2 with 18 atoms in the primitive cell, and ended within 0.03 Å of the higher symmetry of space group Imma."]}, "run_times": {"this_property": ["r²SCAN DFPT Γ-point phonons, permittivity and Born charges with their ground state (18 atoms, 36 k-points, further k-points of its own for the field's response): 25 s on 16 vCPUs (AMD EPYC).", "r²SCAN DFPT Raman tensors and χ⁽²⁾ with their ground state (18 atoms, 3×3×3 k-mesh, 4×4×4 k-mesh for the density and further k-points of its own for the field's response): 85 s on 16 vCPUs (Intel Xeon).", "Together these used 29 vCPU-minutes."]}}